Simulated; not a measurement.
{"material": "Pmc2₁ InGaN₂(100) [wurtzite (11-20)] on P-3m1 SrMg₂Sb₂(0001)", "family": "junctions of semiconductors and insulators", "design": {"substrate": "SrMg2Sb2", "film": "InGaN2", "fit": 1}, "method": "One abrupt interface between two stoichiometric slabs in vacuum, at 0 K, with the film strained to the substrate. Indices are on the axes of each space group's standard setting. Each crystal was relaxed beforehand in r²SCAN+rVV10 in VASP. The learned potential PET-MAD ranked its faces and endings, and with D3 chose the arrangement, and but for magnetic metals and some other magnets set the film's thinning and inner displacements and each slab's far face, which DFT holds as they are. r²SCAN+rVV10 in our DFT code (PAW, 480 eV, dipole correction) relaxed up to 6 Å on each side of the interface, and the same atoms of each slab alone, for up to three pairs of endings. The values are those of the pair with the highest work of separation less the cost of its two cuts, which is the potential's less what the bare slabs gain in DFT. Band edges are those of the unstrained bulk crystals in HSE06, plus any spin–orbit shift from r²SCAN in VASP, lined up by the atoms' potentials in each slab's middle, and followed to the interface along any field there.", "check_against_measurements": {"summary": "The valence offsets were compared with published measurements on 103 pairs, whatever face was measured, and the conduction offsets on 40, many of them derived from measured gaps. They were 0.91 and 0.93 eV off (root mean square). Half of the valence offsets were within 0.38 eV, but 19 missed by over 1 eV, and the worst by 3.9 eV. Sorted afterwards, those with a face that is said to be made neutral by a partly filled plane, or with a warning of a field, did no better than predicting no change, and those with a gap of over 6 eV were about 1.2 eV off. The work and the dipole are unchecked. About a fifth of the library was added after this comparison: most of its magnets, ordered alloys and semimetals, every crystal of over 24 atoms, and those with Pr, Nd or a noble gas.", "properties": {"valence offset": {"bar": "missed, with a mean error in a change of 0.92 eV, against a bar of 0.35 and 1.76 for predicting no change", "least_change_taken_as_resolved": "0.95 eV"}, "conduction offset": {"bar": "missed, with a mean error in a change of 0.70 eV, against a bar of 0.35 and 1.42 for predicting no change", "least_change_taken_as_resolved": "0.95 eV"}}}, "warnings": ["Under this face, InGaN₂'s ordered cell has planes with unlike shares of In and Ga, where a random alloy's are alike. So its bare levels and the values belong to this ordering and ending, and needn't be the alloy's.", "InGaN₂ is a small ordered cell, which stands for a crystal whose mixed atoms are usually disordered. Its gap and band edges may differ from a random one's by a few tenths of an eV.", "Nothing tests how far the two crystals would react in time, or whether this interface could be grown. Other faces, endings or oxygen contents can give very different values."], "caution": "Some of these results are doubtful; see the notes after them.", "substrate": {"formula": "SrMg2Sb2", "space_group": "P-3m1", "lattice_lengths_A": [4.714, 4.714, 7.824], "face": "(0001)", "cells_in_the_ending": 1, "outer_planes_before_relaxing": "Mg, Sb at 0.9 Å, Sr at 2.9 Å", "on_the_relaxed_bare_face": "each element's outermost atom lies at a depth of 0.0 Å for Mg, 0.6 Å for Sb and 2.7 Å for Sr", "hse06_gap_eV": 1.29, "r2scan_rvv10_gap_without_spin_orbit_coupling_eV": 1.3, "spin_orbit_coupling_included": true, "bare_ionisation_energy_eV": 4.08, "bare_electron_affinity_eV": 2.78}, "film": {"formula": "InGaN2", "space_group": "Pmc2_1", "lattice_lengths_A": [3.341, 5.848, 5.45], "face": "(100)", "cells_in_the_ending": 1, "outer_planes_before_relaxing": "In₂N₂, Ga₂N₂ at 1.7 Å", "on_the_relaxed_bare_face": "each element's outermost atom lies at a depth of 0.0 Å for N, 0.1 Å for In and 1.6 Å for Ga", "note": "The lattice lengths are the unstrained crystal's, and the bare levels the strained film's.", "hse06_gap_eV": 1.59, "r2scan_rvv10_gap_without_spin_orbit_coupling_eV": 0.82, "spin_orbit_coupling_included": true, "bare_ionisation_energy_eV": 5.6, "bare_electron_affinity_eV": 4.0}, "fit": "3 cells of InGaN₂(100) on 5 of SrMg₂Sb₂(0001), with [01-1] along [1-100], in 96.2 Å² and 243 atoms; the film is strained by +4.4% and −3.6% in the plane and +0.2% along its normal", "values": {"valence_offset_eV": -0.68, "conduction_offset_eV": -0.38, "work_of_separation_J_per_m2": 1.79, "shortest_distance_across_A": 1.99, "interface_dipole_eV": 0.84, "alignment": "staggered (type II), with the lower conduction edge in InGaN₂ and the higher valence edge in SrMg₂Sb₂"}, "standard_errors": {}, "definitions": {"valence_offset_eV": "The film's valence edge less the substrate's.", "conduction_offset_eV": "The film's conduction edge less the substrate's.", "work_of_separation_J_per_m2": "The energy to part the interface into two relaxed slabs, with the film still strained.", "shortest_distance_across_A": "The shortest distance between an atom of the substrate and one of the film.", "interface_dipole_eV": "How far joining raises the film's levels against the substrate's, from where a common vacuum level puts them."}, "search": ["the learned potential PET-MAD, with D3's dispersion, relaxed 32 placings of 2 pairs of endings, and has a work of separation of 1.73 J/m² for this one", "SrMg₂Sb₂ ends, before relaxing and in one cell of its face, in Mg, Sb at 0.9 Å, Sr at 2.9 Å", "InGaN₂ ends, before relaxing and in one cell of its face, in In₂N₂, Ga₂N₂ at 1.7 Å", "InGaN₂'s indices are on its ordered cell's axes, and its (100) is the (11-20) face of its parent wurtzite"], "other_endings": ["in the same DFT with InGaN₂ ending in Ga₂N₂, In₂N₂ at 1.7 Å, which ranks 0.38 J/m² behind: valence offset −1.54 eV, conduction offset −1.24 eV, dipole +1.08 eV and work of separation 1.40 J/m², with a bare ionisation energy of 6.69 eV for InGaN₂ and N–Mg nearest across (its joined cell's furthest atom, of Ga, moved 0.63 Å; less sure, for charge in r²SCAN's own bands)"], "bonding": "shortest distance across 1.99 Å (N–Mg, the film's atom first); contacts within 1.17 times their covalent radii and 0.7 Å of both atoms' shortest: N–Mg 5.2 per nm² at 1.99–2.04 Å, In–Sb 6.2 per nm² at 2.97–3.20 Å", "structure": {"cell_A": [[0.0, 8.164, 0.0], [-11.784, -4.082, 0.0], [0.0, 0.0, 60.48]], "symbols": "Mg Sb Sr Sb Mg Mg Sb Sr Sb Mg Mg Sb Sr Sb Mg Mg Sb Sr Sb Mg Mg Sb Sr Sb Mg Mg Sb Sr Sb Mg Mg Sb Sr Sb Mg Mg Sb Sr Sb Mg Mg Sb Sr Sb Mg Mg Sb Sr Sb Mg Mg Sb Sr Sb Mg Mg Sb Sr Sb Mg Mg Sb Sr Sb Mg Mg Sb Sr Sb Mg Mg Sb Sr Sb Mg Ga Ga N N In In N N Ga Ga N N In In N N Ga Ga N N In In N N Ga Ga N N In In N N Ga Ga N N In In N N Ga Ga N N In In N N Ga Ga N N In In N N Ga Ga N N In In N N Ga Ga N N In In N N Ga Ga N N In In N N Ga Ga N N In In N N Ga Ga N N In In N N Ga Ga N N In In N N Ga Ga N N In In N N Ga Ga N N In In N N Ga Ga N N In In N N Ga Ga N N In In N N Ga Ga N N In In N N Ga Ga N N In In N N Ga Ga N N In In N N Ga Ga N N In In N N", "substrate_atoms": 75, "positions_from_the_learned_potential_A": [[-7.07, 1.36, 7.8], [-9.43, 2.72, 8.35], [-9.42, 0.0, 10.46], [-7.07, 1.36, 12.45], [-9.43, 2.72, 13.34], [-7.07, 1.36, 15.35], [-9.43, 2.72, 16.24], [-9.43, 0.0, 18.26], [-7.07, 1.36, 20.27], [-9.43, 2.72, 21.17], [-7.07, 1.36, 23.17], [-9.43, 2.72, 24.07], [-9.42, -0.09, 26.13], [-7.12, 1.35, 28.04], [-9.35, 2.93, 28.99], [-2.36, 1.36, 7.8], [-4.72, 2.72, 8.35], [-4.71, 0.0, 10.46], [-2.36, 1.36, 12.45], [-4.71, 2.72, 13.34], [-2.36, 1.36, 15.35], [-4.71, 2.72, 16.24], [-4.71, 0.0, 18.26], [-2.36, 1.36, 20.27], [-4.71, 2.72, 21.17], [-2.36, 1.36, 23.17], [-4.71, 2.72, 24.07], [-4.76, -0.01, 25.91], [-2.71, 1.31, 28.02], [-5.1, 2.97, 28.98], [-4.72, 5.45, 7.8], [-7.07, -1.36, 8.35], [-7.07, 4.08, 10.46], [-4.71, 5.44, 12.45], [-7.07, -1.36, 13.34], [-4.71, 5.44, 15.35], [-7.07, -1.36, 16.24], [-7.07, 4.08, 18.26], [-4.71, 5.44, 20.27], [-7.07, -1.36, 21.17], [-4.71, 5.44, 23.17], [-7.07, -1.36, 24.07], [-7.14, 4.19, 26.18], [-4.38, 5.5, 27.92], [-5.36, -0.47, 29.28], [-9.43, -2.72, 7.8], [-0.0, 2.72, 8.35], [-11.78, -4.08, 10.46], [-9.43, -2.72, 12.45], [-0.0, 2.72, 13.34], [-9.43, -2.72, 15.35], [-0.0, 2.72, 16.24], [0.0, 0.0, 18.26], [-9.43, -2.72, 20.27], [-0.0, 2.72, 21.17], [-9.43, -2.72, 23.17], [-0.0, 2.72, 24.07], [-0.01, 0.04, 26.13], [-9.65, -2.59, 28.41], [-0.71, 3.06, 29.12], [-0.0, 5.45, 7.8], [-2.36, 6.81, 8.35], [-2.35, 4.08, 10.46], [-0.0, 5.44, 12.45], [-2.36, 6.8, 13.34], [-0.0, 5.44, 15.35], [-2.36, 6.8, 16.24], [-2.36, 4.08, 18.26], [-0.0, 5.44, 20.27], [-2.36, 6.8, 21.17], [-0.0, 5.44, 23.17], [-2.36, 6.8, 24.07], [-2.3, 4.05, 25.98], [-11.66, 1.35, 27.97], [-1.88, 6.98, 29.14], [-10.11, -1.14, 52.37], [-9.12, 3.99, 52.37], [-11.25, 0.27, 52.68], [-10.46, -2.94, 52.67], [-7.26, -2.41, 51.05], [-0.05, 1.02, 51.04], [-8.84, -0.89, 50.94], [-1.49, 2.7, 50.95], [-9.91, -1.06, 49.27], [-9.2, 3.77, 49.27], [-11.3, 0.35, 49.32], [-10.52, -2.91, 49.31], [-7.31, -2.42, 47.63], [-0.04, 1.06, 47.63], [-8.86, -0.87, 47.63], [-1.51, 2.71, 47.63], [-9.89, -1.05, 45.95], [-9.2, 3.76, 45.95], [-11.31, 0.33, 45.95], [-10.5, -2.91, 45.95], [-7.31, -2.42, 44.28], [-0.04, 1.06, 44.28], [-8.86, -0.87, 44.28], [-1.51, 2.71, 44.28], [-9.89, -1.05, 42.6], [-9.2, 3.76, 42.6], [-11.31, 0.33, 42.6], [-10.5, -2.91, 42.6], [-7.31, -2.42, 40.93], [-0.04, 1.06, 40.93], [-8.86, -0.87, 40.93], [-1.51, 2.71, 40.93], [-9.89, -1.05, 39.25], [-9.2, 3.76, 39.25], [-11.31, 0.33, 39.25], [-10.5, -2.91, 39.25], [-7.31, -2.42, 37.58], [-0.04, 1.06, 37.58], [-8.86, -0.87, 37.58], [-1.51, 2.71, 37.58], [-9.89, -1.05, 35.9], [-9.2, 3.76, 35.9], [-11.31, 0.33, 35.9], [-10.5, -2.91, 35.9], [-7.29, -2.44, 34.2], [-0.03, 1.05, 34.22], [-8.84, -0.88, 34.29], [-1.51, 2.69, 34.25], [-9.88, -1.04, 32.64], [-9.16, 3.7, 32.59], [-11.31, 0.34, 32.61], [-10.42, -2.94, 32.6], [-7.54, -2.34, 30.84], [-11.58, -3.16, 30.85], [-8.89, -0.78, 31.07], [-1.24, 2.6, 31.01], [-6.18, 2.94, 52.37], [-5.19, -0.09, 52.37], [-7.33, 4.35, 52.68], [-6.53, 1.14, 52.67], [-3.33, 1.67, 51.05], [-7.91, 1.02, 51.04], [-4.92, 3.19, 50.94], [-9.34, 2.7, 50.95], [-5.98, 3.03, 49.27], [-5.27, -0.31, 49.27], [-7.38, 4.43, 49.32], [-6.59, 1.17, 49.31], [-3.38, 1.66, 47.63], [-7.9, 1.06, 47.63], [-4.93, 3.22, 47.63], [-9.37, 2.71, 47.63], [-5.96, 3.03, 45.95], [-5.27, -0.33, 45.95], [-7.38, 4.41, 45.95], [-6.57, 1.17, 45.95], [-3.38, 1.66, 44.28], [-7.9, 1.06, 44.28], [-4.93, 3.22, 44.28], [-9.37, 2.71, 44.28], [-5.96, 3.03, 42.6], [-5.27, -0.33, 42.6], [-7.38, 4.41, 42.6], [-6.57, 1.17, 42.6], [-3.38, 1.66, 40.93], [-7.9, 1.06, 40.93], [-4.93, 3.22, 40.93], [-9.37, 2.71, 40.93], [-5.96, 3.03, 39.25], [-5.27, -0.33, 39.25], [-7.38, 4.41, 39.25], [-6.57, 1.17, 39.25], [-3.38, 1.66, 37.58], [-7.9, 1.06, 37.58], [-4.93, 3.22, 37.58], [-9.37, 2.71, 37.58], [-5.96, 3.03, 35.9], [-5.27, -0.33, 35.9], [-7.38, 4.41, 35.9], [-6.57, 1.17, 35.9], [-3.39, 1.65, 34.23], [-7.88, 1.04, 34.22], [-4.93, 3.22, 34.24], [-9.33, 2.69, 34.26], [-5.91, 3.02, 32.53], [-5.3, -0.33, 32.59], [-7.35, 4.39, 32.46], [-6.55, 1.19, 32.53], [-3.15, 1.7, 30.92], [-7.94, 1.04, 30.9], [-4.77, 3.15, 30.96], [-9.39, 2.63, 30.99], [-2.25, 7.02, 52.37], [-1.26, 3.99, 52.37], [-3.4, 0.27, 52.68], [-2.61, 5.22, 52.67], [-11.19, 1.67, 51.05], [-3.98, 5.1, 51.04], [-0.99, 7.27, 50.94], [-5.42, -1.38, 50.95], [-2.05, 7.11, 49.27], [-1.34, 3.77, 49.27], [-3.45, 0.35, 49.32], [-2.67, 5.25, 49.31], [-11.24, 1.66, 47.63], [-3.97, 5.14, 47.63], [-1.01, 7.3, 47.63], [-5.44, -1.38, 47.63], [-2.03, 7.11, 45.95], [-1.34, 3.76, 45.95], [-3.45, 0.33, 45.95], [-2.64, 5.26, 45.95], [-11.24, 1.66, 44.28], [-3.97, 5.14, 44.28], [-1.01, 7.3, 44.28], [-5.44, -1.38, 44.28], [-2.03, 7.11, 42.6], [-1.34, 3.76, 42.6], [-3.45, 0.33, 42.6], [-2.64, 5.26, 42.6], [-11.24, 1.66, 40.93], [-3.97, 5.14, 40.93], [-1.01, 7.3, 40.93], [-5.44, -1.38, 40.93], [-2.03, 7.11, 39.25], [-1.34, 3.76, 39.25], [-3.45, 0.33, 39.25], [-2.64, 5.26, 39.25], [-11.24, 1.66, 37.58], [-3.97, 5.14, 37.58], [-1.01, 7.3, 37.58], [-5.44, -1.38, 37.58], [-2.03, 7.11, 35.9], [-1.34, 3.76, 35.9], [-3.45, 0.33, 35.9], [-2.64, 5.26, 35.9], [-11.22, 1.69, 34.26], [-3.95, 5.13, 34.21], [-1.01, 7.29, 34.24], [-5.42, -1.39, 34.25], [-2.01, 7.11, 32.56], [-1.3, 3.72, 32.59], [-3.45, 0.3, 32.51], [-2.63, 5.24, 32.48], [-11.27, 1.61, 30.91], [-4.08, 5.17, 30.88], [-0.98, 7.29, 30.94], [-5.56, -1.42, 31.02]], "relaxed_positions_A": [[-7.07, 1.36, 7.8], [-9.43, 2.72, 8.35], [-9.42, 0.0, 10.46], [-7.07, 1.36, 12.45], [-9.43, 2.72, 13.34], [-7.07, 1.36, 15.35], [-9.43, 2.72, 16.24], [-9.43, 0.0, 18.26], [-7.07, 1.36, 20.27], [-9.43, 2.72, 21.17], [-7.07, 1.36, 23.17], [-9.43, 2.72, 24.07], [-9.41, -0.08, 26.13], [-7.11, 1.35, 28.05], [-9.33, 2.93, 29.02], [-2.36, 1.36, 7.8], [-4.72, 2.72, 8.35], [-4.71, 0.0, 10.46], [-2.36, 1.36, 12.45], [-4.71, 2.72, 13.34], [-2.36, 1.36, 15.35], [-4.71, 2.72, 16.24], [-4.71, 0.0, 18.26], [-2.36, 1.36, 20.27], [-4.71, 2.72, 21.17], [-2.36, 1.36, 23.17], [-4.71, 2.72, 24.07], [-4.76, -0.01, 25.91], [-2.71, 1.31, 28.03], [-5.1, 2.98, 29.0], [-4.72, 5.45, 7.8], [-7.07, -1.36, 8.35], [-7.07, 4.08, 10.46], [-4.71, 5.44, 12.45], [-7.07, -1.36, 13.34], [-4.71, 5.44, 15.35], [-7.07, -1.36, 16.24], [-7.07, 4.08, 18.26], [-4.71, 5.44, 20.27], [-7.07, -1.36, 21.17], [-4.71, 5.44, 23.17], [-7.07, -1.36, 24.07], [-7.14, 4.18, 26.18], [-4.37, 5.5, 27.94], [-5.37, -0.48, 29.3], [-9.43, -2.72, 7.8], [-0.0, 2.72, 8.35], [-11.78, -4.08, 10.46], [-9.43, -2.72, 12.45], [0.0, 2.72, 13.34], [-9.43, -2.72, 15.35], [0.0, 2.72, 16.24], [0.0, 0.0, 18.26], [-9.43, -2.72, 20.27], [0.0, 2.72, 21.17], [-9.43, -2.72, 23.17], [0.0, 2.72, 24.07], [0.0, 0.03, 26.13], [-9.65, -2.6, 28.44], [-0.71, 3.06, 29.15], [-0.0, 5.45, 7.8], [-2.36, 6.81, 8.35], [-2.35, 4.08, 10.46], [0.0, 5.44, 12.45], [-2.36, 6.8, 13.34], [0.0, 5.44, 15.35], [-2.36, 6.8, 16.24], [-2.36, 4.08, 18.26], [0.0, 5.44, 20.27], [-2.36, 6.8, 21.17], [0.0, 5.44, 23.17], [-2.36, 6.8, 24.07], [-2.3, 4.06, 25.99], [-11.66, 1.34, 27.99], [-1.89, 6.98, 29.16], [-10.11, -1.14, 52.38], [-9.11, 3.99, 52.39], [-11.25, 0.27, 52.7], [-10.46, -2.94, 52.68], [-7.26, -2.41, 51.06], [-0.05, 1.02, 51.05], [-8.84, -0.89, 50.95], [-1.48, 2.7, 50.96], [-9.9, -1.05, 49.28], [-9.2, 3.77, 49.28], [-11.3, 0.35, 49.33], [-10.52, -2.91, 49.33], [-7.3, -2.42, 47.64], [-0.04, 1.06, 47.64], [-8.86, -0.86, 47.64], [-1.51, 2.71, 47.64], [-9.88, -1.05, 45.97], [-9.2, 3.76, 45.96], [-11.3, 0.33, 45.96], [-10.5, -2.9, 45.97], [-7.3, -2.42, 44.29], [-0.04, 1.06, 44.29], [-8.86, -0.86, 44.29], [-1.51, 2.71, 44.29], [-9.88, -1.05, 42.62], [-9.2, 3.76, 42.62], [-11.3, 0.33, 42.61], [-10.5, -2.9, 42.62], [-7.3, -2.42, 40.94], [-0.04, 1.06, 40.94], [-8.86, -0.86, 40.94], [-1.51, 2.71, 40.94], [-9.88, -1.05, 39.27], [-9.2, 3.76, 39.27], [-11.3, 0.33, 39.27], [-10.5, -2.9, 39.27], [-7.3, -2.42, 37.59], [-0.04, 1.06, 37.59], [-8.86, -0.86, 37.59], [-1.51, 2.71, 37.59], [-9.88, -1.05, 35.92], [-9.2, 3.76, 35.92], [-11.3, 0.33, 35.92], [-10.5, -2.9, 35.92], [-7.29, -2.45, 34.2], [-0.03, 1.06, 34.23], [-8.83, -0.88, 34.31], [-1.51, 2.69, 34.27], [-9.87, -1.03, 32.65], [-9.16, 3.7, 32.6], [-11.3, 0.34, 32.62], [-10.42, -2.94, 32.61], [-7.55, -2.34, 30.84], [-11.58, -3.16, 30.86], [-8.9, -0.78, 31.08], [-1.24, 2.6, 31.03], [-6.18, 2.94, 52.38], [-5.18, -0.09, 52.39], [-7.32, 4.36, 52.7], [-6.53, 1.14, 52.68], [-3.33, 1.67, 51.06], [-7.91, 1.02, 51.05], [-4.91, 3.2, 50.95], [-9.34, 2.7, 50.96], [-5.97, 3.03, 49.28], [-5.27, -0.31, 49.28], [-7.37, 4.43, 49.33], [-6.59, 1.17, 49.33], [-3.38, 1.66, 47.64], [-7.89, 1.06, 47.64], [-4.93, 3.22, 47.64], [-9.36, 2.71, 47.64], [-5.96, 3.03, 45.97], [-5.27, -0.32, 45.96], [-7.37, 4.41, 45.96], [-6.57, 1.18, 45.97], [-3.38, 1.66, 44.29], [-7.89, 1.06, 44.29], [-4.93, 3.22, 44.29], [-9.36, 2.71, 44.29], [-5.96, 3.03, 42.62], [-5.27, -0.32, 42.62], [-7.37, 4.41, 42.61], [-6.57, 1.18, 42.62], [-3.38, 1.66, 40.94], [-7.89, 1.06, 40.94], [-4.93, 3.22, 40.94], [-9.36, 2.71, 40.94], [-5.96, 3.03, 39.27], [-5.27, -0.32, 39.27], [-7.37, 4.41, 39.27], [-6.57, 1.18, 39.27], [-3.38, 1.66, 37.59], [-7.89, 1.06, 37.59], [-4.93, 3.22, 37.59], [-9.36, 2.71, 37.59], [-5.96, 3.03, 35.92], [-5.27, -0.32, 35.92], [-7.37, 4.41, 35.92], [-6.57, 1.18, 35.92], [-3.39, 1.65, 34.23], [-7.87, 1.04, 34.23], [-4.92, 3.22, 34.25], [-9.33, 2.69, 34.28], [-5.91, 3.02, 32.55], [-5.3, -0.33, 32.61], [-7.35, 4.39, 32.46], [-6.55, 1.2, 32.54], [-3.15, 1.7, 30.94], [-7.93, 1.04, 30.91], [-4.77, 3.15, 30.98], [-9.39, 2.63, 31.01], [-2.25, 7.02, 52.38], [-1.26, 3.99, 52.39], [-3.39, 0.27, 52.7], [-2.6, 5.22, 52.68], [-11.19, 1.67, 51.06], [-3.98, 5.1, 51.05], [-0.98, 7.28, 50.95], [-5.41, -1.38, 50.96], [-2.05, 7.11, 49.28], [-1.34, 3.77, 49.28], [-3.44, 0.35, 49.33], [-2.66, 5.26, 49.33], [-11.23, 1.66, 47.64], [-3.96, 5.14, 47.64], [-1.0, 7.3, 47.64], [-5.43, -1.37, 47.64], [-2.03, 7.12, 45.97], [-1.34, 3.76, 45.96], [-3.45, 0.33, 45.96], [-2.64, 5.26, 45.97], [-11.23, 1.66, 44.29], [-3.96, 5.14, 44.29], [-1.0, 7.3, 44.29], [-5.43, -1.37, 44.29], [-2.03, 7.12, 42.62], [-1.34, 3.76, 42.62], [-3.45, 0.33, 42.61], [-2.64, 5.26, 42.62], [-11.23, 1.66, 40.94], [-3.96, 5.14, 40.94], [-1.0, 7.3, 40.94], [-5.43, -1.37, 40.94], [-2.03, 7.12, 39.27], [-1.34, 3.76, 39.27], [-3.45, 0.33, 39.27], [-2.64, 5.26, 39.27], [-11.23, 1.66, 37.59], [-3.96, 5.14, 37.59], [-1.0, 7.3, 37.59], [-5.43, -1.37, 37.59], [-2.03, 7.12, 35.92], [-1.34, 3.76, 35.92], [-3.45, 0.33, 35.92], [-2.64, 5.26, 35.92], [-11.22, 1.69, 34.27], [-3.94, 5.14, 34.22], [-1.0, 7.3, 34.26], [-5.42, -1.39, 34.27], [-2.01, 7.11, 32.58], [-1.3, 3.72, 32.6], [-3.45, 0.3, 32.52], [-2.63, 5.24, 32.48], [-11.27, 1.6, 30.92], [-4.09, 5.17, 30.91], [-0.97, 7.28, 30.95], [-5.56, -1.42, 31.04]], "largest_force_eV_per_A": 0.022}, "notes_on_the_results": {"warnings": ["The joined cell has rearranged, moving an atom of Mg in SrMg₂Sb₂ by 1.9 Å, and another search could end elsewhere."]}, "run_times": ["structure search with the learned potential PET-MAD and D3 (243 atoms): 472 s on 16 vCPUs (AMD EPYC).", "r²SCAN+rVV10 potentials and edges of a bulk crystal in our DFT code, 2 runs (5 to 8 atoms): 4 to 6 s each on 16 vCPUs (AMD EPYC).", "HSE06 band edges of a bulk crystal in our DFT code, 2 runs (5 to 8 atoms): 12 to 22 s each on 16 vCPUs (AMD EPYC).", "r²SCAN+rVV10 relaxation of a slab in our DFT code, 5 runs (75 to 243 atoms): 58 to 1,549 s each on 16 vCPUs (Intel Xeon).", "r²SCAN+rVV10 single point of a slab in our DFT code, 2 runs (243 atoms): 286 to 304 s each on 60 vCPUs (Intel Xeon).", "r²SCAN+rVV10 single point of a slab in our DFT code, 3 runs (75 to 168 atoms): 41 to 254 s each on 16 vCPUs (AMD EPYC, Intel Xeon)."]}